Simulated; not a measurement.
{"material": "Fm-3m MgSe(100) on P4mm BaTiO₃(100)", "family": "junctions of semiconductors and insulators", "design": {"substrate": "BaTiO3", "film": "MgSe", "fit": 1}, "method": "One abrupt interface between two stoichiometric slabs in vacuum, at 0 K, with the film strained to the substrate. Indices are on the axes of each space group's standard setting. Each crystal was relaxed beforehand in r²SCAN+rVV10 in VASP. The learned potential PET-MAD ranked its faces and endings, and with D3 chose the arrangement, and but for magnetic metals and some other magnets set the film's thinning and inner displacements and each slab's far face, which DFT holds as they are. r²SCAN+rVV10 in our DFT code (PAW, 480 eV, dipole correction) relaxed up to 6 Å on each side of the interface, and the same atoms of each slab alone, for up to three pairs of endings. The values are those of the pair with the highest work of separation less the cost of its two cuts, which is the potential's less what the bare slabs gain in DFT. Band edges are those of the unstrained bulk crystals in HSE06, plus any spin–orbit shift from r²SCAN in VASP, lined up by the atoms' potentials in each slab's middle, and followed to the interface along any field there.", "check_against_measurements": {"summary": "The valence offsets were compared with published measurements on 103 pairs, whatever face was measured, and the conduction offsets on 40, many of them derived from measured gaps. They were 0.91 and 0.93 eV off (root mean square). Half of the valence offsets were within 0.38 eV, but 19 missed by over 1 eV, and the worst by 3.9 eV. Sorted afterwards, those with a face that is said to be made neutral by a partly filled plane, or with a warning of a field, did no better than predicting no change, and those with a gap of over 6 eV were about 1.2 eV off. The work and the dipole are unchecked. About a fifth of the library was added after this comparison: most of its magnets, ordered alloys and semimetals, every crystal of over 24 atoms, and those with Pr, Nd or a noble gas.", "properties": {"valence offset": {"bar": "missed, with a mean error in a change of 0.92 eV, against a bar of 0.35 and 1.76 for predicting no change", "least_change_taken_as_resolved": "0.95 eV"}, "conduction offset": {"bar": "missed, with a mean error in a change of 0.70 eV, against a bar of 0.35 and 1.42 for predicting no change", "least_change_taken_as_resolved": "0.95 eV"}}}, "known_limit": "Our DFT code often warns that a k-mesh, which is shifted off Γ, lacks the crystal's symmetry. For 107 bulk crystals with that warning, the HSE06 gaps were within 0.1 eV of VASP's. Its effect on the slabs is untested.", "warnings": ["Nothing tests how far the two crystals would react in time, or whether this interface could be grown. Other faces, endings or oxygen contents can give very different values."], "substrate": {"formula": "BaTiO3", "space_group": "P4mm", "lattice_lengths_A": [3.976, 3.976, 4.038], "face": "(100)", "cells_in_the_ending": 1, "outer_planes_before_relaxing": "TiO₂, BaO at 2.0 Å", "on_the_relaxed_bare_face": "each element's outermost atom lies at a depth of 0.0 Å for O, 0.1 Å for Ti and 1.9 Å for Ba", "hse06_gap_eV": 3.28, "r2scan_rvv10_gap_without_spin_orbit_coupling_eV": 2.21, "spin_orbit_coupling_included": true, "bare_ionisation_energy_eV": 7.45, "bare_electron_affinity_eV": 4.16}, "film": {"formula": "MgSe", "space_group": "Fm-3m", "lattice_lengths_A": [5.451, 5.451, 5.451], "face": "(100)", "cells_in_the_ending": 1, "outer_planes_before_relaxing": "MgSe, MgSe at 2.7 Å", "on_the_relaxed_bare_face": "each element's outermost atom lies at a depth of 0.0 Å for Se and 0.2 Å for Mg", "note": "The lattice lengths are the unstrained crystal's, and the bare levels the strained film's.", "hse06_gap_eV": 2.54, "r2scan_rvv10_gap_without_spin_orbit_coupling_eV": 2.47, "spin_orbit_coupling_included": true, "bare_ionisation_energy_eV": 5.48, "bare_electron_affinity_eV": 2.94}, "fit": "1 cell of MgSe(100) on 1 of BaTiO₃(100), with [01-1] along [010], in 16.1 Å² and 39 atoms; the film is strained by +4.8% and +3.2% in the plane and −2.0% along its normal", "values": {"valence_offset_eV": 2.2, "conduction_offset_eV": 1.45, "work_of_separation_J_per_m2": 0.99, "shortest_distance_across_A": 2.3, "interface_dipole_eV": 0.22, "alignment": "staggered (type II), with the lower conduction edge in BaTiO₃ and the higher valence edge in MgSe"}, "standard_errors": {}, "definitions": {"valence_offset_eV": "The film's valence edge less the substrate's.", "conduction_offset_eV": "The film's conduction edge less the substrate's.", "work_of_separation_J_per_m2": "The energy to part the interface into two relaxed slabs, with the film still strained.", "shortest_distance_across_A": "The shortest distance between an atom of the substrate and one of the film.", "interface_dipole_eV": "How far joining raises the film's levels against the substrate's, from where a common vacuum level puts them."}, "search": ["the learned potential PET-MAD, with D3's dispersion, relaxed 32 placings of 2 pairs of endings, and has a work of separation of 1.03 J/m² for this one", "BaTiO₃ ends, before relaxing and in one cell of its face, in TiO₂, BaO at 2.0 Å", "MgSe ends, before relaxing and in one cell of its face, in MgSe, MgSe at 2.7 Å"], "other_endings": ["in the same DFT with BaTiO₃ ending in BaO, TiO₂ at 2.0 Å, which ranks 0.25 J/m² behind: valence offset +1.55 eV, conduction offset +0.80 eV, dipole +3.20 eV and work of separation 0.73 J/m², with a bare ionisation energy of 3.83 eV for BaTiO₃ and Mg–O nearest across (its joined cell's furthest atom, of Mg, moved 0.20 Å)"], "bonding": "shortest distance across 2.30 Å (Mg–O, the film's atom first); contacts within 1.17 times their covalent radii and 0.7 Å of both atoms' shortest: Mg–O 6.2 per nm² at 2.30 Å, Se–Ti 6.2 per nm² at 2.63 Å", "structure": {"cell_A": [[3.976, 0.0, 0.0], [0.0, 4.038, 0.0], [0.0, 0.0, 50.4]], "symbols": "Ba O Ti O O Ba O Ti O O Ba O Ti O O Ba O Ti O O Ba O Ti O O Mg Se Mg Se Mg Se Mg Se Mg Se Mg Se Mg Se", "substrate_atoms": 25, "positions_from_the_learned_potential_A": [[0.01, 0.02, 7.05], [1.98, 1.97, 7.01], [2.0, 2.07, 8.9], [1.99, 3.97, 8.91], [3.97, 1.98, 8.92], [0.0, 0.01, 10.96], [1.99, 1.97, 10.95], [1.99, 2.09, 12.92], [1.99, 3.95, 12.92], [0.0, 1.97, 12.92], [0.0, 0.01, 14.91], [1.99, 1.97, 14.91], [1.99, 2.09, 16.89], [1.99, 3.95, 16.89], [0.0, 1.97, 16.89], [0.0, 0.01, 18.88], [1.99, 1.97, 18.88], [1.94, 2.1, 20.84], [2.0, 3.94, 20.86], [0.04, 1.97, 20.88], [3.97, 0.03, 22.87], [2.0, 1.95, 22.87], [1.97, 2.15, 24.8], [1.99, 3.9, 24.65], [0.03, 1.77, 25.09], [0.03, 0.8, 43.2], [2.02, 2.81, 43.39], [2.02, 2.82, 40.7], [0.03, 0.79, 40.62], [0.03, 0.8, 37.98], [2.02, 2.82, 37.98], [2.02, 2.82, 35.31], [0.03, 0.8, 35.31], [0.03, 0.8, 32.63], [2.02, 2.82, 32.63], [2.01, 2.73, 30.0], [0.02, 0.78, 29.95], [0.02, 0.98, 27.12], [2.02, 2.89, 27.41]], "relaxed_positions_A": [[0.01, 0.02, 7.05], [1.98, 1.97, 7.01], [2.0, 2.07, 8.9], [1.99, 3.97, 8.91], [3.97, 1.98, 8.92], [0.0, 0.01, 10.96], [1.99, 1.97, 10.95], [1.99, 2.09, 12.92], [1.99, 3.95, 12.92], [0.0, 1.97, 12.92], [0.0, 0.01, 14.91], [1.99, 1.97, 14.91], [1.99, 2.09, 16.89], [1.99, 3.95, 16.89], [0.0, 1.97, 16.89], [0.0, 0.01, 18.88], [1.99, 1.97, 18.88], [1.94, 2.1, 20.87], [2.0, 3.94, 20.86], [0.03, 1.97, 20.88], [3.96, 0.02, 22.88], [2.01, 1.96, 22.86], [1.94, 2.13, 24.81], [1.99, 3.91, 24.73], [0.05, 1.78, 25.0], [0.06, 0.39, 43.23], [2.05, 2.4, 43.43], [2.06, 2.41, 40.74], [0.06, 0.39, 40.65], [0.06, 0.39, 38.01], [2.05, 2.41, 38.01], [2.05, 2.41, 35.34], [0.06, 0.39, 35.34], [0.06, 0.39, 32.67], [2.05, 2.41, 32.67], [2.04, 2.36, 30.05], [0.06, 0.38, 29.95], [0.04, 0.73, 27.05], [2.05, 2.48, 27.41]], "largest_force_eV_per_A": 0.037}, "run_times": ["structure search with the learned potential PET-MAD and D3 (39 atoms): 129 s on 16 vCPUs (Intel Xeon).", "r²SCAN+rVV10 potentials and edges of a bulk crystal in our DFT code, 2 runs (2 to 5 atoms): 5 to 7 s each on 16 vCPUs (AMD EPYC, Intel Xeon).", "HSE06 band edges of a bulk crystal in our DFT code, 2 runs (2 to 5 atoms): 6 to 14 s each on 16 vCPUs (AMD EPYC, Intel Xeon).", "r²SCAN+rVV10 relaxation of a slab in our DFT code, 5 runs (14 to 39 atoms): 15 to 164 s each on 16 vCPUs (AMD EPYC, Intel Xeon).", "r²SCAN+rVV10 single point of a slab in our DFT code, 5 runs (14 to 39 atoms): 11 to 69 s each on 16 vCPUs (AMD EPYC, Intel Xeon)."]}